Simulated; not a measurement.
{"property": "local vibrational modes of a defect", "host": "hexagonal La₂O₃", "formula": "La2O3", "defect": "N on a site of O paired with Zr on a site of La", "symbol": "N_O–Zr_La", "charge": "0", "space_group_of_the_host": "P-3m1", "series": ["Local modes of N on a site of O paired with another defect, in hexagonal La₂O₃", "Local modes of N_O–Zr_La in hexagonal La₂O₃, by charge", "Local modes of N_O–Zr_La(0) across hosts"], "method": "Every value is calculated by DFT, and not measured, in the plane-wave PAW program VASP 6.6.1, and is in the meta-GGA r²SCAN unless it's under another method's name. The cell has 70 sites, on the lattice of r²SCAN in our DFT code, with one mean-value k-point, a cutoff of 500 eV and the PAW files La_GW, N_GW_new, O_GW_new and Zr_sv_GW. Each run began with a rough one in PBEsol. The form and spin that it starts from were the lowest at this charge in HSE06, in a search of many sites, shapes and spins in our DFT code, on an earlier build, in which this charge is stable for some Fermi levels. That leaves out states whose carrier spreads into the host's bands. Such a search misses a lower form in about 4% of cases. r²SCAN relaxed that start, and moved the light atom (N#1) by ±0.02 Å along three axes. The other force constants began as the perfect supercell's in r²SCAN, with guessed springs for new bonds. Those that a local mode needs were then calculated, by further moves along it, until at least 95% of it lay along calculated moves. That analysis is by our own code. To compare methods, the screened hybrid HSE06 and the GGAs PBEsol and RPBE were each set to relax the defect in that cell, and to move it there along the highest of those modes, up to three (only the highest of a degenerate set), allowing for a small change in their shape. All keep that one lattice. Each method's own would change its values. There is no dispersion term, spin–orbit coupling, temperature or zero-point expansion of the lattice.", "lab_check": "For modes of heavier atoms, r²SCAN passed a check against 45 measured lines in semiconductors, with none in an oxide. It found no mode for one. Its harmonic values of the rest were 2.0% off on average and 9% at worst, and its changes between defects in one host were 8% off, with the right sign in 269 of the 270 that were over 3%. HSE06 was about 2% off, and PBEsol and RPBE 3 to 4% too low. Over both H and heavier atoms, 45 isotope shifts were 4.6% off. Most of the measured lines were read in abstracts, reviews and tables, and no mode in a gap of the host's bands was among them.", "known_error": "In 95 defects in oxides, nitrides and other crystals with wide gaps, a cell of about twice this size changed local modes by 0.5% on average and 2.6% at most, but for one that relaxed otherwise. A 2×2×2 k-mesh changed those of about 120 defects by 0.2% on average and 3% at most. Harder PAW files at 950 eV changed 115 defects' modes by 0.5% on average and 7% at most. Moving every atom changed three defects' by at most 0.2%. A mode near a band's edge can count as local in one cell and not in another, and one can be missed if it's weakly localised, above all in a gap, or if it lies mostly on a displaced neighbour. Under 1,000 cm⁻¹ HSE06's values, which come from its forces, are now and then rough. ", "definitions": "A local mode here lies outside the perfect crystal's phonon bands (over 1% above their top, or in a gap and 2.5% clear of them), and has at least 30% of its kinetic energy on the light atoms and their neighbours. The defect's other atoms may have modes of their own, which are given apart, and only where they were calculated and lie over 2% above the bands. The point group is that of the atoms within about 3 Å of the defect, to 0.05 Å. Modes that it makes degenerate are given as one, at their mean, since the cell's shape and its k-points can split them, and can lower the point group too. Wavenumbers are harmonic unless they're called anharmonic, and are for each element's commonest isotope. Whether a mode shows in infrared absorption or Raman scattering isn't calculated. A light atom's force constants and own wavenumbers are with every other atom held, along its three principal axes, and aren't lines of a spectrum. Its quartiles are those of the wavenumbers among which its kinetic energy along that axis is shared once all atoms move. Inside the host's bands these are rough, since they rest mostly on the perfect crystal's force constants, and are no sharp lines. A small v is a vacancy.", "structure_in_r²SCAN": {"shape": "One N lies on a 4-fold site of O, with 1 Zr at 1.97 Å, 3 La at 2.38 to 2.39 Å and 3 O at 2.79 Å. One Zr lies 0.47 Å from a 7-fold site of La, with 1 N at 1.97 Å and 3 O at 2.05 Å. Those two atoms are 1.97 Å apart.", "point_group": "C3v", "atoms_Å": {"N#1": "0.000 0.000 0.000", "Zr#2": "-0.003 0.006 -1.970", "La#3": "-1.969 -1.131 0.716", "La#4": "-0.001 2.270 0.719", "La#5": "1.972 -1.135 0.718", "O#6": "1.771 -1.020 -1.900", "O#7": "0.008 2.054 -1.891", "O#8": "-1.778 -1.016 -1.901"}, "largest_force_left_eV/Å": 0.006}, "electrons_in_r²SCAN": {"net_spin_μB": 0, "least_gap_within_one_spin_at_the_k_point_eV": 4.11, "energies_of_other_net_spins_above_it_unrelaxed_eV": {"2 μB": 4.17}}, "top_of_the_host's_phonon_bands_in_r²SCAN": "552 cm⁻¹, from the force constants of a perfect cell of 120 sites. Those lack the long-range field of the longest longitudinal optical waves, which may lie higher, or in a gap. Without that field a gap among the optical bands can also close, and a mode in it then isn't listed.", "local_modes": [{"r²SCAN_wavenumber_cm⁻¹": 731, "degeneracy": 1, "lies": "32% above the host's phonon bands", "motion": "It mainly stretches Zr#2–N#1.", "shares_of_its_kinetic_energy": {"N#1": 0.68, "O#6": 0.08, "O#7": 0.08, "O#8": 0.08, "Zr#2": 0.05}, "moves_for_a_longest_of_1": {"N#1": "0.00 0.00 1.00", "Zr#2": "0.00 0.00 -0.11", "O#6": "0.29 -0.17 -0.02", "O#7": "0.00 0.33 -0.01", "O#8": "-0.28 -0.17 -0.02"}, "changes_of_bonds_with_those_moves": {"N#1–Zr#2": 1.11, "N#1–La#3": -0.31, "N#1–La#4": -0.31, "N#1–La#5": -0.31, "N#1–O#6": 0.94, "N#1–O#7": 0.93, "N#1–O#8": 0.93}, "direction_of_N#1's_move": "0° from the c axis", "isotopes_in_r²SCAN": [{"change": "¹⁵N in place of ¹⁴N at N#1", "wavenumber_cm⁻¹": 715, "shift_cm⁻¹": -16.3}], "by_method_cm⁻¹": {"r²SCAN": 731, "HSE06": 752, "PBEsol": 721, "RPBE": 714}, "methods'_range_as_%_of_their_mean": 5.2}, {"r²SCAN_wavenumber_cm⁻¹": 564, "degeneracy": 1, "lies": "2% above the host's phonon bands, but so near them that the longest longitudinal optical waves, which the cell lacks, may reach it", "motion": "It's mostly a motion of other atoms, with under a tenth of its kinetic energy on N#1.", "shares_of_its_kinetic_energy": {"O#6": 0.24, "O#8": 0.13, "O#7": 0.12, "N#1": 0.1, "Zr#2": 0.03}, "moves_for_a_longest_of_1": {"N#1": "-0.05 -0.04 0.68", "Zr#2": "0.04 -0.02 -0.14", "O#6": "-0.86 0.47 0.21", "O#7": "-0.03 -0.68 0.17", "O#8": "0.62 0.37 0.20"}, "changes_of_bonds_with_those_moves": {"N#1–Zr#2": 0.82, "N#1–La#3": -0.23, "N#1–La#4": -0.13, "N#1–La#5": -0.14, "N#1–O#6": -0.38, "N#1–O#7": -0.13, "N#1–O#8": -0.25}, "isotopes_in_r²SCAN": [{"change": "¹⁵N in place of ¹⁴N at N#1", "wavenumber_cm⁻¹": 562, "shift_cm⁻¹": -2.0}], "by_method_cm⁻¹": {"r²SCAN": 564, "HSE06": 574, "PBEsol": 554, "RPBE": 552}, "methods'_range_as_%_of_their_mean": 4.0}], "light_atoms_in_r²SCAN": [{"atom": "N#1", "neighbours_Å": {"Zr#2": 1.97, "La#3": 2.381, "La#4": 2.381, "La#5": 2.386, "O#6": 2.79, "O#7": 2.792, "O#8": 2.795}, "principal_axes": [{"axis": "0.00 0.00 1.00", "force_constant_eV/Å²": 21.8, "own_wavenumber_cm⁻¹": 651, "quartiles_cm⁻¹": [560, 730, 730]}, {"axis": "0.98 0.18 0.00", "force_constant_eV/Å²": 12.1, "own_wavenumber_cm⁻¹": 486, "quartiles_cm⁻¹": [380, 550, 550]}, {"axis": "-0.18 0.98 0.00", "force_constant_eV/Å²": 12.1, "own_wavenumber_cm⁻¹": 485, "quartiles_cm⁻¹": [380, 550, 550]}]}], "bonds_by_method_Å": {"N#1–Zr#2": {"r²SCAN": 1.97, "HSE06": 1.952, "PBEsol": 1.964, "RPBE": 1.976}}, "host_crystal": {"primitive_cell_Å": ["3.9352 0.0000 0.0000", "-1.9676 3.4080 0.0000", "0.0000 0.0000 6.1270"], "supercell_matrices": {"70 sites": [[2, -1, 0], [-1, -3, -1], [1, 3, -1]]}}, "run_times": ["r²SCAN relaxation, force constants and local modes, in VASP, in the small cell (70 atoms): 9,579 s on 16 vCPUs (Intel Xeon).", "HSE06 relaxation and displacements, in VASP, in the small cell (70 atoms): 6,837 s on 32 vCPUs (AMD EPYC).", "PBEsol relaxation and displacements, in VASP, in the small cell (70 atoms): 1,331 s on 16 vCPUs (Intel Xeon).", "RPBE relaxation and displacements, in VASP, in the small cell (70 atoms): 960 s on 16 vCPUs (AMD EPYC).", "r²SCAN single point at another spin, in VASP, in the small cell (70 atoms): 535 s on 16 vCPUs (Intel Xeon)."]}